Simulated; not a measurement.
{"formula": "Cu3Cr8SnS16", "space_group": "R3m", "property": "plasma frequency and Fermi velocity", "method": {"name": "r²SCAN", "program": "The DFT code and BoltzTraP2 26.3.1", "known_error": "In our tests on 28 metals, its plasma frequencies missed the measured ones by 13% in the median and were mostly too high, most of all in the magnets Fe and FeSn, at 1.7 and 2.6 times the measured."}, "notes": ["BoltzTraP2 interpolated the bands from 132 irreducible k-points. The sums over the Fermi surface are at 300 K, without spin–orbit coupling. The plasma frequency is Drude's, unscreened. All electrons are taken to have one mean free path λ, which isn't calculated. Correlations that make electrons heavier are left out.", "These are the figures of the magnetic order that is given, and can change much with that order.", "The remaining notes are on the crystal's structure and ground state.", "Without a U, r²SCAN can turn an insulating sulfide or selenide with moments into a metal, as r²SCAN did GaV₄S₈ in our tests, though most such metals had no gap in HSE06 either.", "r²SCAN can give a metal moments that are too large, or that the real one lacks, and can choose the wrong order."], "caution": "The crystal's structure or ground state is in some doubt; see the notes after the results.", "values": {"plasma_frequency_eV": 0.79, "rms_fermi_velocity_1e5_m_per_s": 1.25, "resistivity_times_mean_free_path_1e-16_ohm_m2": 110, "lowest_plasma_frequency_eV": 0.4, "highest_plasma_frequency_eV": 0.92, "resistivity_times_mean_free_path_along_best_axis_1e-16_ohm_m2": 81.2, "resistivity_times_mean_free_path_along_worst_axis_1e-16_ohm_m2": 376, "spin_polarisation_of_current_percent": 72}, "structure": {"cell": {"a": 7.069, "c": 34.46}, "sites": [["Cu", "3a", 0, 0, 0], ["Cu", "3a", 0, 0, 0.1247], ["Cu", "3a", 0, 0, 0.5008], ["Cr", "3a", 0, 0, 0.3168], ["Cr", "3a", 0, 0, 0.8108], ["Cr", "9b", 0.1618, 0.8382, 0.8926], ["Cr", "9b", 0.1627, 0.8373, 0.3982], ["Sn", "3a", 0, 0, 0.6256], ["S", "3a", 0, 0, 0.1909], ["S", "3a", 0, 0, 0.4349], ["S", "3a", 0, 0, 0.6955], ["S", "3a", 0, 0, 0.9323], ["S", "9b", 0.1481, 0.8519, 0.2682], ["S", "9b", 0.1572, 0.8428, 0.7697], ["S", "9b", 0.1772, 0.8228, 0.0233], ["S", "9b", 0.1774, 0.8226, 0.5208]], "relaxed_in": "r²SCAN", "starting_structure": "a guess, made by putting other elements into another crystal's structure, and relaxing or resizing it with learned potentials"}, "ground_state": {"method": "r²SCAN", "program": "dft", "energy_above_hull_meV_per_atom": 0, "magnetic_order": "ferromagnetic", "kind_of_order_is_decided_in_this_method": false}, "notes_on_the_results": {"notes": ["The plasma frequency is 0.92 eV in the ab plane and 0.40 along c, with a root mean square of 0.79.", "The resistivity times λ is 81.2 × 10⁻¹⁶ Ω m² in the ab plane and 376 along c, with a harmonic mean of 110.", "The mean plasma frequency is 0.73 eV for the majority spin and 0.29 eV for the minority spin, which add in squares. In these sums the two spins have 0.26 and 0.01 states per eV and atom, with root-mean-square velocities of 1.18 and 2.93 × 10⁵ m/s. With one relaxation time, the current's spin polarisation is 72%, in favour of the majority spin.", "The remaining notes are on the crystal's structure and ground state.", "The magnetic order is undecided, since the lowest states are too close to rank with confidence."]}, "run_times": {"this_property": ["r²SCAN single point with band energies, 7 runs (28 atoms, 196 k-points, spin-polarised): from 74 s (bands at 28 k-points) to 4.2 min (bands at 160 k-points) on 16 vCPUs (AMD EPYC), summing to 19 min.", "BoltzTraP2, band interpolation and Boltzmann transport, 3 runs (28 atoms): from 3 s (12 bands, 28 irreducible k-points) to 4 s (11 bands, 58 irreducible k-points) on 4 vCPUs (Intel Xeon), summing to 10 s.", "Together these used 5.0 vCPU-hours."]}}